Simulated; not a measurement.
{"series": "Thermal ALD from Ir(MeCp)(cod) and CH3OH", "what_changes": "the film or its face", "about": "These values are gathered from the members' own records, and the series may have further members that aren't given here. A pair of members is compared in the methods that have both. The methods disagree on it if two put it in opposite orders, each by more than any stated margin, and it's otherwise too close to tell if one is within that margin. Signs are counted likewise. A percentage is null where the mean size is within the margin. Agreement between methods doesn't show that they're right.", "quantities": [{"quantity": "the lowest temperature at which one dose of the precursor by itself leaves a C atom a nm² in broken ligands, in K", "methods_and_checks": ["Our own mean-field simulations of thermal ALD on one face of the film, every 25 °C from 50 to 650 °C, with rate constants from plane-wave DFT: rev-vdW-DF2's structures and vibrations, and each functional's single points. Doses are 10 Pa of the precursor for 2 s and 100 Pa of each co-reactant for 10 s. optB88-vdW is close kin to rev-vdW-DF2, and RPBE has no dispersion, which can give a molecule a false barrier to landing. The model has only the film's own surface and buries free carbon only where a quantity says so, so it can miss the decomposition that ends a real window. It assumes that by-products never return, so that an uphill cycle can run, that a dose of Si or B limits itself, and that just one layer of a compound film can react in a cycle, and mixes freely. It also assumes that H and a co-reactant's own species don't crowd the precursor's, though in DFT's layers they do. Many windows rest on that, so a note gives rev-vdW-DF2's value with shared crowding where it differs. Each cycle has its own list of steps, whose choice can change a carbon-bearing precursor's growth hundreds of times, and decide whether there is any. A full layer can jam, since a step's products need their whole size in it, which can give a false lack of growth. Growth can be very sensitive to those sizes: making one residue 7% smaller cut one cycle's a hundredfold, and giving fragments that differ only in H their own sizes, in place of one, moved some onsets by over 200 K, in several functionals alike. Growth counts as the film's where it's near its composition, the precursor doesn't go on depositing with its residues, and no one foreign solid stays favoured, with over one atom a nm² of its foreign elements on the face, through all the doses (in unlimited growth, the precursor's) of the last cycle, or of most of the last ones where they swing. One usually is after some dose, so a real film may be impure. Growth doesn't count as self-limited where a longer dose of the precursor, or of a co-reactant with Al or Zn, was found to raise the deposit steeply, to several layers. All four functionals put every checked deposition from a halide, a carbonyl or RuO4 too far uphill, by about half of its enthalpy's mean size, so a lack of growth, or etching, may be false even where they agree. This model missed our pass mark against published processes (70% of each outcome right, and temperatures within 50 K, better than guessing their median and 75% in order). So did an earlier version, whose cases guided its changes. It ran at its own doses, on flat faces, and is fitted to no case, but wasn't built blind to any. Growth counted, self-limited or not, at any temperature that the paper tried, unless one foreign solid stayed favoured. The figures are rev-vdW-DF2's. Its new cases are too few for a pass. Of 6 processes that grew the metal, it grew it in 3, but all of those are just old cases with one more dose. In 6 that grew an oxide or a nitride, it grew no metal, but nothing else either. For 7 precursors, its temperatures of decomposition were a mean 219 K from the published ones (42% of the absolute temperature; +162 K with its sign), or 120 K (23%; +40 K) if their carbon can become graphite, against 85 K for guessing their median. Many of the published ones are only upper bounds, and one is disputed. On the old cases, which are no test of the changes, it grew the metal in 19 of the 24 that did (RPBE in 4, and rev-vdW-DF2 in 2 if every adsorbate crowds every other), and wrongly in 3 of the 11 that didn't. It was off by 78 K (16%; +58 K) in 18 lowest reported temperatures of growth, against 47 K for guessing, and by 267 K (50%; +255 K) in 8 of decomposition, or 126 K (24%; +37 K) with graphite, against 86 K. Temperatures outside 50 to 650 °C count as those ends, and without graphite 9 of the 15 precursors didn't decompose below 650 °C. Most of the processes that grew the metal burn the ligands of Ru, Rh or Ir, and none confirms the model's growth from a chloride, or of a silicide or an aluminide. The model also missed our pass mark on published processes for Co, Cu, Ni, Pt, W and four nitrides, with no silicide or aluminide among them. They were listed beforehand, but the model was then changed after runs on closely related cycles, and a few weren't calculated. In rev-vdW-DF2 it grew the metal in 13 of 15 that did (7 if every adsorbate crowds every other, and 4 in RPBE), though two of those were only a Cu precursor's own decomposition. The count stayed at 13 until more of nitrogen's steps were added, which made it 14, but that came after these results had been seen, so the gain is no test. It grew the metal in just 2 of 12 more that had been set aside as poorer tests. It grew a conducting nitride in 2 of 10 that did, and only from 450 °C. Of 28 that gave an oxide, another nitride or nothing, it wrongly grew the conductor in 11 (4 with that crowding), and nothing in 14. With O₂ or O₃ as the only co-reactant, all 12 processes of Co, Cu, Ni and W really gave oxides, but it gave the metal in 7. It was off by a mean 122 K (23% of the absolute temperature; +89 K with its sign) in 11 lowest reported temperatures of growth, most of all on the nitrides, against 79 K for guessing their median. In 11 temperatures of decomposition, many only bounds and none on Cu or Ni, it was off by 264 K (51%; +264 K), or 135 K (26%; +84 K) with graphite, against 66 K. Those figures count as 650 °C the 2 that didn't grow below that, and the 7 that didn't decompose (1 with graphite)."], "members": [{"member": "Ir(100)", "note": "None up to 923 K in RPBE. Perhaps lower in rev-vdW-DF2, r²SCAN+rVV10 and optB88-vdW. The precursor's carbon has no sink in the model's main runs, so any that stays shuts the face, and limits the growth by assumption. A lack of deposition by the precursor alone, or a window's upper end, is therefore no sign that it's stable. In the other limit, if its carbon can also become graphite with no barrier, which may be too easy, the precursor alone first goes on depositing at 325 °C in rev-vdW-DF2. Only bare C atoms and chains become graphite, so any other fragments can jam the face, and delay that by over 100 K.", "rev-vdW-DF2": 323.0, "r²SCAN+rVV10": 323.0, "optB88-vdW": 323.0}, {"member": "Ir(111)", "note": "None up to 923 K in RPBE. Perhaps lower in rev-vdW-DF2, r²SCAN+rVV10 and optB88-vdW. The precursor's carbon has no sink in the model's main runs, so any that stays shuts the face, and limits the growth by assumption. A lack of deposition by the precursor alone, or a window's upper end, is therefore no sign that it's stable. In the other limit, if its carbon can also become graphite with no barrier, which may be too easy, the precursor alone first goes on depositing at 400 °C in rev-vdW-DF2. Only bare C atoms and chains become graphite, so any other fragments can jam the face, and delay that by over 100 K.", "rev-vdW-DF2": 323.0, "r²SCAN+rVV10": 323.0, "optB88-vdW": 323.0}, {"member": "Ir(211)", "note": "Perhaps lower in rev-vdW-DF2, r²SCAN+rVV10, optB88-vdW and RPBE. In the model all sites are alike, and each fragment and top has the best place that was found, so on this face every site can act as the step's edge, and the terraces have no paths of their own. As the precursor lands, a ligand already lets go of much of its hold on the metal, so its binding includes that, and its first barriers aren't those of the whole molecule. Whether a search finds such a form is partly chance, and can make similar precursors' binding differ by over 2 eV. The precursor's carbon has no sink in the model's main runs, so any that stays shuts the face, and limits the growth by assumption. A lack of deposition by the precursor alone, or a window's upper end, is therefore no sign that it's stable. In the other limit, if its carbon can also become graphite with no barrier, which may be too easy, the precursor alone first goes on depositing at 375 °C in rev-vdW-DF2. Only bare C atoms and chains become graphite, so any other fragments can jam the face, and delay that by over 100 K.", "rev-vdW-DF2": 323.0, "r²SCAN+rVV10": 323.0, "optB88-vdW": 323.0, "RPBE": 323.0}], "agreement": {"margin": 25.0, "all methods but RPBE": {"on_each_member's_sign": {"agree": 3, "disagree": 0}, "on_each_pair's_order": {"agree": 0, "disagree": 0, "too_close_to_tell": 3}}, "all methods": {"on_each_member's_sign": {"agree": 3, "disagree": 0}, "on_each_pair's_order": {"agree": 0, "disagree": 0, "too_close_to_tell": 3}}, "r²SCAN+rVV10 against rev-vdW-DF2": {"on_each_member's_sign": {"agree": 3, "disagree": 0}, "on_each_pair's_order": {"agree": 0, "disagree": 0, "too_close_to_tell": 3}, "mean_difference": 0.0, "mean_absolute_difference_as_percent_of_the_mean_size": 0.0, "mean_absolute_difference_in_changes_between_members_as_percent_of_their_mean_size": null}, "optB88-vdW against rev-vdW-DF2": {"on_each_member's_sign": {"agree": 3, "disagree": 0}, "on_each_pair's_order": {"agree": 0, "disagree": 0, "too_close_to_tell": 3}, "mean_difference": 0.0, "mean_absolute_difference_as_percent_of_the_mean_size": 0.0, "mean_absolute_difference_in_changes_between_members_as_percent_of_their_mean_size": null}}}, {"quantity": "the lowest temperature at which the precursor by itself goes on depositing if its carbon can also become graphite with no barrier, in K", "methods_and_checks": ["Our own mean-field simulations of thermal ALD on one face of the film, every 25 °C from 50 to 650 °C, with rate constants from plane-wave DFT: rev-vdW-DF2's structures and vibrations, and each functional's single points. Doses are 10 Pa of the precursor for 2 s and 100 Pa of each co-reactant for 10 s. optB88-vdW is close kin to rev-vdW-DF2, and RPBE has no dispersion, which can give a molecule a false barrier to landing. The model has only the film's own surface and buries free carbon only where a quantity says so, so it can miss the decomposition that ends a real window. It assumes that by-products never return, so that an uphill cycle can run, that a dose of Si or B limits itself, and that just one layer of a compound film can react in a cycle, and mixes freely. It also assumes that H and a co-reactant's own species don't crowd the precursor's, though in DFT's layers they do. Many windows rest on that, so a note gives rev-vdW-DF2's value with shared crowding where it differs. Each cycle has its own list of steps, whose choice can change a carbon-bearing precursor's growth hundreds of times, and decide whether there is any. A full layer can jam, since a step's products need their whole size in it, which can give a false lack of growth. Growth can be very sensitive to those sizes: making one residue 7% smaller cut one cycle's a hundredfold, and giving fragments that differ only in H their own sizes, in place of one, moved some onsets by over 200 K, in several functionals alike. Growth counts as the film's where it's near its composition, the precursor doesn't go on depositing with its residues, and no one foreign solid stays favoured, with over one atom a nm² of its foreign elements on the face, through all the doses (in unlimited growth, the precursor's) of the last cycle, or of most of the last ones where they swing. One usually is after some dose, so a real film may be impure. Growth doesn't count as self-limited where a longer dose of the precursor, or of a co-reactant with Al or Zn, was found to raise the deposit steeply, to several layers. All four functionals put every checked deposition from a halide, a carbonyl or RuO4 too far uphill, by about half of its enthalpy's mean size, so a lack of growth, or etching, may be false even where they agree. This model missed our pass mark against published processes (70% of each outcome right, and temperatures within 50 K, better than guessing their median and 75% in order). So did an earlier version, whose cases guided its changes. It ran at its own doses, on flat faces, and is fitted to no case, but wasn't built blind to any. Growth counted, self-limited or not, at any temperature that the paper tried, unless one foreign solid stayed favoured. The figures are rev-vdW-DF2's. Its new cases are too few for a pass. Of 6 processes that grew the metal, it grew it in 3, but all of those are just old cases with one more dose. In 6 that grew an oxide or a nitride, it grew no metal, but nothing else either. For 7 precursors, its temperatures of decomposition were a mean 219 K from the published ones (42% of the absolute temperature; +162 K with its sign), or 120 K (23%; +40 K) if their carbon can become graphite, against 85 K for guessing their median. Many of the published ones are only upper bounds, and one is disputed. On the old cases, which are no test of the changes, it grew the metal in 19 of the 24 that did (RPBE in 4, and rev-vdW-DF2 in 2 if every adsorbate crowds every other), and wrongly in 3 of the 11 that didn't. It was off by 78 K (16%; +58 K) in 18 lowest reported temperatures of growth, against 47 K for guessing, and by 267 K (50%; +255 K) in 8 of decomposition, or 126 K (24%; +37 K) with graphite, against 86 K. Temperatures outside 50 to 650 °C count as those ends, and without graphite 9 of the 15 precursors didn't decompose below 650 °C. Most of the processes that grew the metal burn the ligands of Ru, Rh or Ir, and none confirms the model's growth from a chloride, or of a silicide or an aluminide. The model also missed our pass mark on published processes for Co, Cu, Ni, Pt, W and four nitrides, with no silicide or aluminide among them. They were listed beforehand, but the model was then changed after runs on closely related cycles, and a few weren't calculated. In rev-vdW-DF2 it grew the metal in 13 of 15 that did (7 if every adsorbate crowds every other, and 4 in RPBE), though two of those were only a Cu precursor's own decomposition. The count stayed at 13 until more of nitrogen's steps were added, which made it 14, but that came after these results had been seen, so the gain is no test. It grew the metal in just 2 of 12 more that had been set aside as poorer tests. It grew a conducting nitride in 2 of 10 that did, and only from 450 °C. Of 28 that gave an oxide, another nitride or nothing, it wrongly grew the conductor in 11 (4 with that crowding), and nothing in 14. With O₂ or O₃ as the only co-reactant, all 12 processes of Co, Cu, Ni and W really gave oxides, but it gave the metal in 7. It was off by a mean 122 K (23% of the absolute temperature; +89 K with its sign) in 11 lowest reported temperatures of growth, most of all on the nitrides, against 79 K for guessing their median. In 11 temperatures of decomposition, many only bounds and none on Cu or Ni, it was off by 264 K (51%; +264 K), or 135 K (26%; +84 K) with graphite, against 66 K. Those figures count as 650 °C the 2 that didn't grow below that, and the 7 that didn't decompose (1 with graphite)."], "members": [{"member": "Ir(100)", "note": "No temperature can be given in RPBE. The precursor's carbon has no sink in the model's main runs, so any that stays shuts the face, and limits the growth by assumption. A lack of deposition by the precursor alone, or a window's upper end, is therefore no sign that it's stable. In the other limit, if its carbon can also become graphite with no barrier, which may be too easy, the precursor alone first goes on depositing at 325 °C in rev-vdW-DF2. Only bare C atoms and chains become graphite, so any other fragments can jam the face, and delay that by over 100 K.", "rev-vdW-DF2": 598.0, "r²SCAN+rVV10": 623.0, "optB88-vdW": 598.0}, {"member": "Ir(111)", "note": "No temperature can be given in RPBE. With shared crowding, 648 K. The precursor's carbon has no sink in the model's main runs, so any that stays shuts the face, and limits the growth by assumption. A lack of deposition by the precursor alone, or a window's upper end, is therefore no sign that it's stable. In the other limit, if its carbon can also become graphite with no barrier, which may be too easy, the precursor alone first goes on depositing at 400 °C in rev-vdW-DF2. Only bare C atoms and chains become graphite, so any other fragments can jam the face, and delay that by over 100 K.", "rev-vdW-DF2": 673.0, "r²SCAN+rVV10": 673.0, "optB88-vdW": 773.0}, {"member": "Ir(211)", "note": "In the model all sites are alike, and each fragment and top has the best place that was found, so on this face every site can act as the step's edge, and the terraces have no paths of their own. As the precursor lands, a ligand already lets go of much of its hold on the metal, so its binding includes that, and its first barriers aren't those of the whole molecule. Whether a search finds such a form is partly chance, and can make similar precursors' binding differ by over 2 eV. The precursor's carbon has no sink in the model's main runs, so any that stays shuts the face, and limits the growth by assumption. A lack of deposition by the precursor alone, or a window's upper end, is therefore no sign that it's stable. In the other limit, if its carbon can also become graphite with no barrier, which may be too easy, the precursor alone first goes on depositing at 375 °C in rev-vdW-DF2. Only bare C atoms and chains become graphite, so any other fragments can jam the face, and delay that by over 100 K.", "rev-vdW-DF2": 648.0, "r²SCAN+rVV10": 673.0, "optB88-vdW": 648.0, "RPBE": 548.0}], "agreement": {"margin": 25.0, "all methods but RPBE": {"on_each_member's_sign": {"agree": 3, "disagree": 0}, "on_each_pair's_order": {"agree": 2, "disagree": 0, "too_close_to_tell": 1}}, "all methods": {"on_each_member's_sign": {"agree": 3, "disagree": 0}, "on_each_pair's_order": {"agree": 2, "disagree": 0, "too_close_to_tell": 1}}, "r²SCAN+rVV10 against rev-vdW-DF2": {"on_each_member's_sign": {"agree": 3, "disagree": 0}, "on_each_pair's_order": {"agree": 2, "disagree": 0, "too_close_to_tell": 1}, "mean_difference": 16.7, "mean_absolute_difference_as_percent_of_the_mean_size": 2.6, "mean_absolute_difference_in_changes_between_members_as_percent_of_their_mean_size": 33.3}, "optB88-vdW against rev-vdW-DF2": {"on_each_member's_sign": {"agree": 3, "disagree": 0}, "on_each_pair's_order": {"agree": 2, "disagree": 0, "too_close_to_tell": 1}, "mean_difference": 33.3, "mean_absolute_difference_as_percent_of_the_mean_size": 5.2, "mean_absolute_difference_in_changes_between_members_as_percent_of_their_mean_size": 133.3}}}, {"quantity": "the width of the film's window of self-limited growth up to 400 °C, in K (25 for each temperature in it)", "methods_and_checks": ["Our own mean-field simulations of thermal ALD on one face of the film, every 25 °C from 50 to 650 °C, with rate constants from plane-wave DFT: rev-vdW-DF2's structures and vibrations, and each functional's single points. Doses are 10 Pa of the precursor for 2 s and 100 Pa of each co-reactant for 10 s. optB88-vdW is close kin to rev-vdW-DF2, and RPBE has no dispersion, which can give a molecule a false barrier to landing. The model has only the film's own surface and buries free carbon only where a quantity says so, so it can miss the decomposition that ends a real window. It assumes that by-products never return, so that an uphill cycle can run, that a dose of Si or B limits itself, and that just one layer of a compound film can react in a cycle, and mixes freely. It also assumes that H and a co-reactant's own species don't crowd the precursor's, though in DFT's layers they do. Many windows rest on that, so a note gives rev-vdW-DF2's value with shared crowding where it differs. Each cycle has its own list of steps, whose choice can change a carbon-bearing precursor's growth hundreds of times, and decide whether there is any. A full layer can jam, since a step's products need their whole size in it, which can give a false lack of growth. Growth can be very sensitive to those sizes: making one residue 7% smaller cut one cycle's a hundredfold, and giving fragments that differ only in H their own sizes, in place of one, moved some onsets by over 200 K, in several functionals alike. Growth counts as the film's where it's near its composition, the precursor doesn't go on depositing with its residues, and no one foreign solid stays favoured, with over one atom a nm² of its foreign elements on the face, through all the doses (in unlimited growth, the precursor's) of the last cycle, or of most of the last ones where they swing. One usually is after some dose, so a real film may be impure. Growth doesn't count as self-limited where a longer dose of the precursor, or of a co-reactant with Al or Zn, was found to raise the deposit steeply, to several layers. All four functionals put every checked deposition from a halide, a carbonyl or RuO4 too far uphill, by about half of its enthalpy's mean size, so a lack of growth, or etching, may be false even where they agree. This model missed our pass mark against published processes (70% of each outcome right, and temperatures within 50 K, better than guessing their median and 75% in order). So did an earlier version, whose cases guided its changes. It ran at its own doses, on flat faces, and is fitted to no case, but wasn't built blind to any. Growth counted, self-limited or not, at any temperature that the paper tried, unless one foreign solid stayed favoured. The figures are rev-vdW-DF2's. Its new cases are too few for a pass. Of 6 processes that grew the metal, it grew it in 3, but all of those are just old cases with one more dose. In 6 that grew an oxide or a nitride, it grew no metal, but nothing else either. For 7 precursors, its temperatures of decomposition were a mean 219 K from the published ones (42% of the absolute temperature; +162 K with its sign), or 120 K (23%; +40 K) if their carbon can become graphite, against 85 K for guessing their median. Many of the published ones are only upper bounds, and one is disputed. On the old cases, which are no test of the changes, it grew the metal in 19 of the 24 that did (RPBE in 4, and rev-vdW-DF2 in 2 if every adsorbate crowds every other), and wrongly in 3 of the 11 that didn't. It was off by 78 K (16%; +58 K) in 18 lowest reported temperatures of growth, against 47 K for guessing, and by 267 K (50%; +255 K) in 8 of decomposition, or 126 K (24%; +37 K) with graphite, against 86 K. Temperatures outside 50 to 650 °C count as those ends, and without graphite 9 of the 15 precursors didn't decompose below 650 °C. Most of the processes that grew the metal burn the ligands of Ru, Rh or Ir, and none confirms the model's growth from a chloride, or of a silicide or an aluminide. The model also missed our pass mark on published processes for Co, Cu, Ni, Pt, W and four nitrides, with no silicide or aluminide among them. They were listed beforehand, but the model was then changed after runs on closely related cycles, and a few weren't calculated. In rev-vdW-DF2 it grew the metal in 13 of 15 that did (7 if every adsorbate crowds every other, and 4 in RPBE), though two of those were only a Cu precursor's own decomposition. The count stayed at 13 until more of nitrogen's steps were added, which made it 14, but that came after these results had been seen, so the gain is no test. It grew the metal in just 2 of 12 more that had been set aside as poorer tests. It grew a conducting nitride in 2 of 10 that did, and only from 450 °C. Of 28 that gave an oxide, another nitride or nothing, it wrongly grew the conductor in 11 (4 with that crowding), and nothing in 14. With O₂ or O₃ as the only co-reactant, all 12 processes of Co, Cu, Ni and W really gave oxides, but it gave the metal in 7. It was off by a mean 122 K (23% of the absolute temperature; +89 K with its sign) in 11 lowest reported temperatures of growth, most of all on the nitrides, against 79 K for guessing their median. In 11 temperatures of decomposition, many only bounds and none on Cu or Ni, it was off by 264 K (51%; +264 K), or 135 K (26%; +84 K) with graphite, against 66 K. Those figures count as 650 °C the 2 that didn't grow below that, and the 7 that didn't decompose (1 with graphite)."], "members": [{"member": "Ir(100)", "note": "The precursor's carbon has no sink in the model's main runs, so any that stays shuts the face, and limits the growth by assumption. A lack of deposition by the precursor alone, or a window's upper end, is therefore no sign that it's stable. In the other limit, if its carbon can also become graphite with no barrier, which may be too easy, the precursor alone first goes on depositing at 325 °C in rev-vdW-DF2. Only bare C atoms and chains become graphite, so any other fragments can jam the face, and delay that by over 100 K.", "rev-vdW-DF2": 0.0, "r²SCAN+rVV10": 0.0, "optB88-vdW": 0.0, "RPBE": 0.0}, {"member": "Ir(111)", "note": "The precursor's carbon has no sink in the model's main runs, so any that stays shuts the face, and limits the growth by assumption. A lack of deposition by the precursor alone, or a window's upper end, is therefore no sign that it's stable. In the other limit, if its carbon can also become graphite with no barrier, which may be too easy, the precursor alone first goes on depositing at 400 °C in rev-vdW-DF2. Only bare C atoms and chains become graphite, so any other fragments can jam the face, and delay that by over 100 K.", "rev-vdW-DF2": 0.0, "r²SCAN+rVV10": 0.0, "optB88-vdW": 0.0, "RPBE": 0.0}, {"member": "Ir(211)", "note": "In the model all sites are alike, and each fragment and top has the best place that was found, so on this face every site can act as the step's edge, and the terraces have no paths of their own. As the precursor lands, a ligand already lets go of much of its hold on the metal, so its binding includes that, and its first barriers aren't those of the whole molecule. Whether a search finds such a form is partly chance, and can make similar precursors' binding differ by over 2 eV. The precursor's carbon has no sink in the model's main runs, so any that stays shuts the face, and limits the growth by assumption. A lack of deposition by the precursor alone, or a window's upper end, is therefore no sign that it's stable. In the other limit, if its carbon can also become graphite with no barrier, which may be too easy, the precursor alone first goes on depositing at 375 °C in rev-vdW-DF2. Only bare C atoms and chains become graphite, so any other fragments can jam the face, and delay that by over 100 K.", "rev-vdW-DF2": 0.0, "r²SCAN+rVV10": 0.0, "optB88-vdW": 0.0, "RPBE": 0.0}], "agreement": {"margin": 25.0, "all methods but RPBE": {"on_each_member's_sign": {"agree": 0, "disagree": 0, "too_close_to_tell": 3}, "on_each_pair's_order": {"agree": 0, "disagree": 0, "too_close_to_tell": 3}}, "all methods": {"on_each_member's_sign": {"agree": 0, "disagree": 0, "too_close_to_tell": 3}, "on_each_pair's_order": {"agree": 0, "disagree": 0, "too_close_to_tell": 3}}, "r²SCAN+rVV10 against rev-vdW-DF2": {"on_each_member's_sign": {"agree": 0, "disagree": 0, "too_close_to_tell": 3}, "on_each_pair's_order": {"agree": 0, "disagree": 0, "too_close_to_tell": 3}, "mean_difference": 0.0, "mean_absolute_difference_as_percent_of_the_mean_size": null, "mean_absolute_difference_in_changes_between_members_as_percent_of_their_mean_size": null}, "optB88-vdW against rev-vdW-DF2": {"on_each_member's_sign": {"agree": 0, "disagree": 0, "too_close_to_tell": 3}, "on_each_pair's_order": {"agree": 0, "disagree": 0, "too_close_to_tell": 3}, "mean_difference": 0.0, "mean_absolute_difference_as_percent_of_the_mean_size": null, "mean_absolute_difference_in_changes_between_members_as_percent_of_their_mean_size": null}, "RPBE against rev-vdW-DF2": {"on_each_member's_sign": {"agree": 0, "disagree": 0, "too_close_to_tell": 3}, "on_each_pair's_order": {"agree": 0, "disagree": 0, "too_close_to_tell": 3}, "mean_difference": 0.0, "mean_absolute_difference_as_percent_of_the_mean_size": null, "mean_absolute_difference_in_changes_between_members_as_percent_of_their_mean_size": null}}}]}